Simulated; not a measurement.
{"formula": "Ca7TaSi2N9", "space_group": "P2_1/m", "property": "elastic stiffness", "method": {"name": "r²SCAN, from the stresses under strains of about 1% with the atoms relaxed, at 0 K", "program": "dft", "known_error": "In our tests of r²SCAN on semiconductors and insulators without moments, the bulk modulus was typically 6% from the measured one (167 crystals), and the shear modulus 4%, mostly too high (57)."}, "notes": ["The constants are the independent ones, in Voigt's notation, with x along a and y in the plane of a and b.", "The first three moduli are a polycrystal's, as Hill's means of Reuss's and Voigt's bounds, and they give the sound speeds and the Debye temperature. The hydrostatic bulk modulus is a single crystal's, in the limit of zero pressure. The minimum conductivity is Cahill's estimate of what vibrations alone would carry in the same solid fully disordered, at high temperature, and isn't the crystal's.", "An elastically stable crystal can still have unstable vibrations.", "The values leave out spin–orbit coupling.", "The remaining notes are on the crystal's structure and ground state.", "The gap in r²SCAN is typically 20 to 30% too narrow, by our tests."], "values": {"bulk_modulus_GPa": 109, "shear_modulus_GPa": 67.3, "young_modulus_GPa": 167, "poisson_ratio": 0.24, "elastically_stable": true, "elastic_constants_GPa": {"C11": 193, "C12": 55.0, "C13": 84.2, "C22": 218, "C23": 48.3, "C33": 208, "C44": 56.2, "C55": 78.1, "C66": 68.9, "C15": -16.1, "C25": 8.6, "C35": -35.5, "C46": 5.9}, "density_g_per_cm3": 4.01, "hydrostatic_bulk_modulus_GPa": 108, "bulk_modulus_bounds_GPa": [108, 110], "shear_modulus_bounds_GPa": [65.2, 69.4], "universal_anisotropy_index": 0.35, "bulk_over_shear_modulus": 1.62, "young_moduli_along_x_y_z_GPa": [153, 194, 157], "linear_compressibilities_along_x_y_z_per_TPa": [3.08, 3.05, 3.14], "longitudinal_sound_speed_km_per_s": 7.04, "transverse_sound_speed_km_per_s": 4.1, "mean_sound_speed_km_per_s": 4.54, "debye_temperature_K": 561, "minimum_lattice_thermal_conductivity_W_per_m_K": 1.5}, "structure": {"cell": {"a": 6.024, "b": 9.882, "c": 8.957, "beta": 91.92}, "sites": [["Ca", "2e", 0.091, 0.25, 0.1994], ["Ca", "4f", 0.0683, 0.5775, 0.1694], ["Ca", "4f", 0.2481, 0.0784, 0.505], ["Ca", "4f", 0.4318, 0.5569, 0.8339], ["Ta", "2e", 0.7202, 0.25, 0.4395], ["Si", "2e", 0.3235, 0.25, 0.9378], ["Si", "2e", 0.5415, 0.25, 0.7225], ["N", "2e", 0.2474, 0.25, 0.7407], ["N", "2e", 0.443, 0.25, 0.3331], ["N", "2e", 0.6198, 0.25, 0.9157], ["N", "4f", 0.1158, 0.5987, 0.6572], ["N", "4f", 0.2325, 0.1005, 0.0178], ["N", "4f", 0.3645, 0.6109, 0.371]], "relaxed_in": "r²SCAN", "starting_structure": "a guess, made by putting other elements into another crystal's structure, and relaxing or resizing it with learned potentials"}, "ground_state": {"method": "r²SCAN", "program": "dft", "energy_above_hull_meV_per_atom": 0, "magnetic_order": "none"}, "run_times": {"this_property": ["r²SCAN relaxation in a fixed cell for the elastic constants, 9 runs (38 atoms, 45 k-points): from 22 s (6 steps) to 73 s (5 steps) on 16 vCPUs, summing to 6.5 min."]}}